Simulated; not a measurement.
{"film": "amorphous In–Ga–Zn oxide (In:Ga:Zn = 10:1:1)", "defect": "one F in place of an O", "series": "F atoms in place of O in amorphous In–Ga–Zn oxide (In:Ga:Zn = 10:1:1), from site to site", "method": "Plane-wave PAW DFT in our DFT code, at the one k-point (¼, ¼, ¼) and at the film's own fixed lattice. r²SCAN found the structures, with the middle of a smooth cutoff at 330 eV in the searches and then at 540 eV. HSE06, DD-PBE0 and HISS are single points at those structures, at 510 eV. DD-PBE0 has 1/ε∞ = 0.25 of exact exchange, by the film's calculated ε∞, and HISS is a double range-separated hybrid. An even number of electrons was relaxed without spin, and then tested for a lower magnetic state in r²SCAN, but not in the hybrids. \"HSE06, relaxed\" is no single point, but has each structure converged again in HSE06. At each charge DFT relaxed starting structures about the site. Where a first round of those gave a form of the wanted sort, with an even number of electrons, a learned potential proposed more. The lowest form of that sort was taken, which needn't be the lowest in the cell. Where hops were searched, it then settled, step by step, into any lower minimum that it reaches with its charge kept, either over less than 0.2 eV or, if that minimum is no hop away, by a way no higher than its lowest hop. The film wasn't annealed about it. At +1 it's the ion F⁻ at the chosen O's site, or within 2.5 Å of it. At −1, r²SCAN searched for a form that traps two further electrons on metals, of which one lies within 4.2 Å of that site or of the ion. Where there is none, or the level (+1/−1) lies over the conduction edge, it's a shallow donor as far as this search shows, and any such trap is at most metastable. Its starts had the ion at or beside its site, so that form and level are for an ion that has had no time to diffuse away. Parting into a neutral vacancy and a distant ion is often lower, and is estimated apart, where both were calculated. That adds the vacancy's formation energy to that of the added ion that is its cell's lowest in r²SCAN, with no interaction or barrier. Charge 0 wasn't searched, since all three traps of one electron that we tested gave it to the band in a larger cell. A hop moves the defect by over 1.5 Å, or changes which anions are bonded to each other. It keeps its charge all the way, and in r²SCAN has a barrier back of at least 0.15 eV. Ways on which the charge leaves for a band weren't aimed at, and don't count. A move of under 2.5 Å counts only if the ion both loses a metal and gains one. Changing places with an O was hardly searched. A hop may only cross the void that it's in, and leaving that can take several times as much, so the lowest doesn't show how mobile it is. Its hops were aimed at places between the film's atoms. Most leave its own site vacant, though an O may move in. Those by way of a second vacancy, which may be far lower, weren't searched. A hop's barrier is r²SCAN's highest saddle over the start, with no zero-point energy or correction for images. Where it has several, those within 0.1 eV of that one were tested too, and some lower ones, as where its prefactor is large. Its rate adds the waiting time over any of them that lengthens the wait by a quarter or more in some method. An untested one may still be the slowest. A rate is along that one way, and counts no time in any minimum but the start. A hop's end may fall further. A single hop may be undone, so these aren't the activation energies of diffusion. Climbing-image nudged elastic bands (NEBs) ran towards the likeliest neighbouring minima. A saddle was sought at each hump, and any that converged was relaxed down both sides, until saddles, or NEBs with no hump, joined the two ends, or a few rounds had run. The lowest hops found are given, with each sort of end in turn. Rates are from harmonic transition-state theory with quantum modes and no thermal expansion, times Skodje and Truhlar's tunnelling factor for a parabolic barrier. A prefactor is one saddle's rate divided by exp(−barrier/kT), so it includes the zero-point energy, which the barrier leaves out. Every method's rate has r²SCAN's prefactor, in which any other mode within 15 cm⁻¹ of zero counts as 15. The modes are the whole cell's, at the lower cutoff. Structures and charges are r²SCAN's. A way that was still unjoined after a few rounds of NEBs was dropped, unless those put it under every joined hop, in which case more were run. In, Ga and Zn count as bonded to O, F or N within 2.65, 2.35 and 2.5 Å, and to Cl within 0.35 more. Two anions are bonded within 2.1 Å, or 2.3 with Cl. A metal's count of O leaves out an added O₂. Its bond to O is broken or made if it passes that length by 0.15 Å on both sides.", "film's_making": "The film is modelled by 7 cubic, periodic and stoichiometric cells of 177 atoms, with no surface and no hydrogen of their own. A learned potential cooled each from a melt, at 30 K/ps from 1,900 to 700 K, at no pressure. Most compositions were cooled more slowly, but those like this one then tend to crystallise. 1 more of this film's cells was dropped for beginning to crystallise. r²SCAN relaxed the cells to zero pressure, though a cube keeps a shear stress of about 1 GPa, and aged them: it put a vacancy (neutral, and +2) or a proton at each O, or a hydride beside each metal atom, relaxed, undid that and relaxed again, and kept any form that was over 0.04 eV lower with no O–O or metal–metal bond. A wider search can still find lower ones. A sputtered or ALD film isn't made so, and its structure may differ.", "known_errors": "At 14 sites of seven such defects in two compositions, r²SCAN's search was repeated with about twice the starts and paths. Two, of F and Cl in an O's place, found lower starts and hadn't ended. Of the others' 14 lowest barriers, eight stayed within 0.05 eV, and six fell, by 3 to 23%, so a lower hop is often missed. Converged again in cells four times as large, in r²SCAN at the lower cutoff, 13 barriers moved by 0.06 eV (root mean square; 4% of their mean), and one of them by about 20%. Another, which moves 26 atoms, didn't converge there. At the same structures, 94 r²SCAN barriers, none of them O₂'s, differed in VASP by 0.05 eV (root mean square; 4% of their mean), and the oxide ion's by 9%. Against the RPA at the same structures, 131 barriers of F, Cl, N₂ and the oxide ion differed by 8% in r²SCAN, 4% in HSE06, 5% in DD-PBE0 and 14% in HISS (root mean squares, over their mean of 1.3 eV). These defects' prefactors weren't tested, and nor was the harmonic approximation.", "lab_check": "We know of no measured barrier or rate that is surely this defect's, so these values are unchecked.", "cell": {"atoms": "In60 Ga6 Zn6 O105", "side_Å": 13.35, "film's_density_g/cm³": 6.57}, "site": "cell 5, site 176 (In2Ga), an O that was chosen at random, apart from its cell's others", "charges": [{"charge": "+1", "start": {"it_is": "a fluoride ion", "its_anions": [{"atom": "F", "its_metals_(and_how_many_O_each_has)": "Ga at 1.95 Å (3 O), In at 2.17 Å (4 O), In at 2.36 Å (5 O)", "Bader_charge_e": -0.81}]}, "search": "18 relaxations at neighbouring places, 14 NEBs and 14 saddles, some of which may be the same", "hops": [{"hop": "F moves to another place", "its_move_Å": 2.38, "its_metals": {"kept": "In", "lost": "InGa", "gained": "In2"}, "from_its_site_at_the_start_and_the_end_Å": [0.1, 2.5], "an_O_ends_within_1_Å_of_where_it_was": false, "saddles_on_the_way": 2, "film's_change": {"furthest_move": "F by 2.38 Å", "move_over_0.5_Å": "1 F, 1 O and 1 Ga", "bonds_broken": "1 In–O and 1 Zn–O", "bonds_made": "1 Ga–O"}, "saddle": {"its_unstable_mode_moves_most": "F", "its_anions": [{"atom": "F", "its_metals_(and_how_many_O_each_has)": "In at 2.02 Å (4 O)", "Bader_charge_e": -0.78}], "atoms_within_3.5_Å_of_the_moving_F_xyz": "F 0.00 0.00 0.00; In -0.95 -0.37 1.75; O 1.81 0.67 -1.96; In -2.60 0.76 -0.52; O -1.88 1.59 1.39; O -2.68 -0.98 0.71; Ga 2.92 -0.33 -0.84; O 2.10 -1.99 -0.97; In 1.05 -1.14 -2.77; O -1.72 2.05 -1.80; O -0.11 -2.08 2.57; O 3.30 0.26 0.89", "imaginary_wavenumber_cm⁻¹": 84}, "end": {"it_is": "a fluoride ion", "its_anions": [{"atom": "F", "its_metals_(and_how_many_O_each_has)": "In at 2.23 Å (4 O), In at 2.51 Å (5 O), In at 2.52 Å (5 O)", "Bader_charge_e": -0.81}]}, "end_over_the_start_eV": {"r²SCAN": 0.47, "HSE06": 0.43, "DD-PBE0": 0.44, "HISS": 0.43, "HSE06, relaxed": 0.45}, "barrier_eV": {"r²SCAN": 0.63, "HSE06": 0.61, "DD-PBE0": 0.62, "HISS": 0.68, "HSE06, relaxed": 0.65}, "barrier's_range_across_methods": {"eV": 0.07, "percent_of_their_mean": 11}, "zero-point_change_eV": -0.01, "rates": {"100 °C": {"prefactor_THz": 7.0, "log10_of_the_rate_per_second": {"r²SCAN": 4.3, "HSE06": 4.6, "DD-PBE0": 4.5, "HISS": 3.6, "HSE06, relaxed": 4.0}, "range_in_decades": 1.0}, "250 °C": {"prefactor_THz": 7.1, "log10_of_the_rate_per_second": {"r²SCAN": 6.8, "HSE06": 6.9, "DD-PBE0": 6.9, "HISS": 6.3, "HSE06, relaxed": 6.6}, "range_in_decades": 0.7}, "400 °C": {"prefactor_THz": 7.1, "log10_of_the_rate_per_second": {"r²SCAN": 8.1, "HSE06": 8.3, "DD-PBE0": 8.2, "HISS": 7.7, "HSE06, relaxed": 8.0}, "range_in_decades": 0.5}}}], "barriers_of_the_other_hops_that_were_found,_in_r²SCAN_at_the_lower_cutoff_eV": [1.87, 2.15, 2.23, 2.33, 2.44], "notes": ["r²SCAN's search also met a minimum 0.32 eV under the start, with the defect 2.9 Å away and 3 of the atoms moved by over 0.5 Å."]}], "note_on_the_runs": "A run of rough relaxations has up to four, with the time of all and the steps of the longest.", "run_times": ["rough r²SCAN relaxations of a search, in our DFT code, 5 runs (177 atoms): 637 to 1,608 s each on 4 vCPUs (AMD EPYC, Intel Xeon).", "rough r²SCAN bands, with their saddles and descents, in our DFT code, 14 runs (177 atoms): 306 to 8,104 s each on 4 vCPUs (AMD EPYC, AMD EPYC 9755, Intel Xeon).", "r²SCAN saddle search and single point, in our DFT code (177 atoms): 348 s on 8 vCPUs (AMD EPYC 9755).", "single points in HSE06, DD-PBE0, HISS, with the search for lower states, in our DFT code, 2 runs (177 atoms): 42 to 81 s each on one H100.", "HSE06 saddle search and single point, in our DFT code (177 atoms): 33 s on one H100.", "r²SCAN relaxation and single point, in our DFT code (177 atoms): 264 s on 8 vCPUs (AMD EPYC 9755).", "HSE06 relaxation and single point, in our DFT code (177 atoms): 27 s on one H100.", "the whole cell's rough r²SCAN force constants, by finite differences, in our DFT code, 2 runs (177 atoms): 237 to 245 s each on one H100."]}